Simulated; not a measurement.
{"property": "local vibrational modes of a defect", "host": "monoclinic HfO₂", "formula": "HfO2", "defect": "an interstitial O paired with an interstitial O", "symbol": "O_i–O_i", "charge": "+1", "space_group_of_the_host": "P2_1/c", "series": ["Local modes of an interstitial O paired with another defect, in monoclinic HfO₂", "Local modes of O_i–O_i in monoclinic HfO₂, by charge", "Local modes of O_i–O_i(+1) across hosts"], "method": "Every value is calculated by DFT, and not measured, in the plane-wave PAW program VASP 6.6.1, and is in the meta-GGA r²SCAN unless it's under another method's name. The cell has 96 sites, on the lattice of r²SCAN in our DFT code, with one mean-value k-point, a cutoff of 500 eV and the PAW files Hf_sv_GW and O_GW_new. Its charge has a uniform background, and its forces no correction for that. Each run began with a rough one in PBEsol, from neutral atoms, whose mismatch in charge can set off a BRMIX warning there. The form and spin that it starts from were the lowest at this charge in HSE06, in a search of many sites, shapes and spins in our DFT code, on an earlier build, in which this charge is stable for some Fermi levels. That leaves out states whose carrier spreads into the host's bands. Such a search misses a lower form in about 4% of cases. r²SCAN relaxed that start, and moved each light atom (O#2 and O#1) by ±0.02 Å along three axes. The other force constants began as the perfect supercell's in r²SCAN, with guessed springs for new bonds. Those that a local mode needs were then calculated, by further moves along it, until at least 95% of it lay along calculated moves. That analysis is by our own code. To compare methods, the screened hybrid HSE06 and the GGAs PBEsol and RPBE were each set to relax the defect in that cell, and to move it there along the highest of those modes, up to three (only the highest of a degenerate set), allowing for a small change in their shape. All keep that one lattice. Each method's own would change its values. There is no dispersion term, spin–orbit coupling, temperature or zero-point expansion of the lattice.", "lab_check": "For modes of heavier atoms, r²SCAN passed a check against 45 measured lines in semiconductors, with none in an oxide. It found no mode for one. Its harmonic values of the rest were 2.0% off on average and 9% at worst, and its changes between defects in one host were 8% off, with the right sign in 269 of the 270 that were over 3%. HSE06 was about 2% off, and PBEsol and RPBE 3 to 4% too low. Over both H and heavier atoms, 45 isotope shifts were 4.6% off. Most of the measured lines were read in abstracts, reviews and tables, and no mode in a gap of the host's bands was among them.", "known_error": "In 95 defects in oxides, nitrides and other crystals with wide gaps, a cell of about twice this size changed local modes by 0.5% on average and 2.6% at most, but for one that relaxed otherwise. A 2×2×2 k-mesh changed those of about 120 defects by 0.2% on average and 3% at most. Harder PAW files at 950 eV changed 115 defects' modes by 0.5% on average and 7% at most. Moving every atom changed three defects' by at most 0.2%. A mode near a band's edge can count as local in one cell and not in another, and one can be missed if it's weakly localised, above all in a gap, or if it lies mostly on a displaced neighbour. Under 1,000 cm⁻¹ HSE06's values, which come from its forces, are now and then rough. ", "definitions": "A local mode here lies outside the perfect crystal's phonon bands (over 1% above their top, or in a gap and 2.5% clear of them), and has at least 30% of its kinetic energy on the light atoms and their neighbours. The defect's other atoms may have modes of their own, which are given apart, and only where they were calculated and lie over 2% above the bands. The point group is that of the atoms within about 3 Å of the defect, to 0.05 Å. Modes that it makes degenerate are given as one, at their mean, since the cell's shape and its k-points can split them, and can lower the point group too. Wavenumbers are harmonic unless they're called anharmonic, and are for each element's commonest isotope. Whether a mode shows in infrared absorption or Raman scattering isn't calculated. A light atom's force constants and own wavenumbers are with every other atom held, along its three principal axes, and aren't lines of a spectrum. Its quartiles are those of the wavenumbers among which its kinetic energy along that axis is shared once all atoms move. Inside the host's bands these are rough, since they rest mostly on the perfect crystal's force constants, and are no sharp lines. A small v is a vacancy.", "notes": ["In the search this charge was stable over less than 0.15 eV of Fermi levels in HSE06, so it may not occur in equilibrium."], "structure_in_r²SCAN": {"shape": "One O lies between the sites, with 1 O at 1.40 Å and 3 Hf at 2.20 to 2.80 Å. One O lies 0.77 Å from a 3-fold site of O, with 1 O at 1.48 Å and 3 Hf at 2.12 to 2.37 Å. Those two atoms are 3.82 Å apart.", "point_group": "C1", "atoms_Å": {"O#1": "0.000 0.000 0.000", "O#2": "-0.160 -3.345 1.841", "O#3": "0.059 -2.081 1.279", "O#4": "-0.655 1.195 0.579", "Hf#5": "-1.684 -0.816 0.986", "Hf#6": "1.522 -3.555 0.443", "Hf#7": "1.439 1.760 0.525", "Hf#8": "-1.040 1.311 -1.681", "Hf#9": "-1.866 -3.840 3.546", "Hf#10": "1.037 -1.207 3.199", "O#11": "-0.190 -4.693 0.079"}, "largest_force_left_eV/Å": 0.009}, "electrons_in_r²SCAN": {"net_spin_μB": 1, "moments_in_the_atoms'_spheres_μB": {"O#2": 0.48, "O#3": 0.1, "O#11": 0.19}, "least_gap_within_one_spin_at_the_k_point_eV": 1.36, "energies_of_other_net_spins_above_it_unrelaxed_eV": {"3 μB": 3.93}}, "top_of_the_host's_phonon_bands_in_r²SCAN": "820 cm⁻¹, from the force constants of a perfect cell of 144 sites. Those lack the long-range field of the longest longitudinal optical waves, which may lie higher, or in a gap. Without that field a gap among the optical bands can also close, and a mode in it then isn't listed.", "local_modes": [{"r²SCAN_wavenumber_cm⁻¹": 933, "degeneracy": 1, "lies": "14% above the host's phonon bands", "shares_of_its_kinetic_energy": {"O#3": 0.28, "O#1": 0.25, "O#4": 0.24, "O#2": 0.21}, "moves_for_a_longest_of_1": {"O#1": "0.43 -0.75 -0.34", "O#2": "-0.12 -0.79 0.34", "O#3": "-0.07 0.93 -0.36", "O#4": "-0.44 0.74 0.35"}, "changes_of_bonds_with_those_moves": {"O#2–O#3": 1.84, "O#2–Hf#6": 0.25, "O#2–Hf#9": -0.48, "O#2–Hf#10": 0.5, "O#1–O#4": 1.86, "O#1–Hf#5": 0.22, "O#1–Hf#7": 0.39, "O#1–Hf#8": 0.37}, "isotopes_in_r²SCAN": [{"change": "¹⁸O in place of ¹⁶O at O#2 and O#1", "wavenumber_cm⁻¹": 910, "shift_cm⁻¹": -23.7}], "by_method_cm⁻¹": {"r²SCAN": 933, "HSE06": 1063, "PBEsol": 917, "RPBE": 889, "r²SCAN on a shifted 2×2×2 k-mesh": 937}, "methods'_range_as_%_of_their_mean": 18.3}, {"r²SCAN_wavenumber_cm⁻¹": 923, "degeneracy": 1, "lies": "13% above the host's phonon bands", "shares_of_its_kinetic_energy": {"O#3": 0.26, "O#4": 0.26, "O#1": 0.25, "O#2": 0.22}, "moves_for_a_longest_of_1": {"O#1": "0.49 -0.73 -0.43", "O#2": "0.13 0.83 -0.36", "O#3": "0.08 -0.93 0.36", "O#4": "-0.45 0.82 0.37"}, "changes_of_bonds_with_those_moves": {"O#2–O#3": -1.88, "O#2–Hf#6": -0.26, "O#2–Hf#9": 0.5, "O#2–Hf#10": -0.52, "O#1–O#4": 1.97, "O#1–Hf#5": 0.32, "O#1–Hf#7": 0.34, "O#1–Hf#8": 0.32}, "isotopes_in_r²SCAN": [{"change": "¹⁸O in place of ¹⁶O at O#2 and O#1", "wavenumber_cm⁻¹": 899, "shift_cm⁻¹": -24.2}], "by_method_cm⁻¹": {"r²SCAN": 923, "HSE06": 1000, "PBEsol": 907, "RPBE": 875, "r²SCAN on a shifted 2×2×2 k-mesh": 927}, "methods'_range_as_%_of_their_mean": 13.5}], "light_atoms_in_r²SCAN": [{"atom": "O#2", "neighbours_Å": {"O#3": 1.401, "Hf#6": 2.197, "Hf#9": 2.462, "Hf#10": 2.801}, "principal_axes": [{"axis": "0.15 0.91 -0.38", "force_constant_eV/Å²": 25.6, "own_wavenumber_cm⁻¹": 659, "quartiles_cm⁻¹": [260, 460, 920]}, {"axis": "0.78 -0.35 -0.52", "force_constant_eV/Å²": 12.9, "own_wavenumber_cm⁻¹": 469, "quartiles_cm⁻¹": [420, 480, 520]}, {"axis": "0.61 0.22 0.76", "force_constant_eV/Å²": 5.35, "own_wavenumber_cm⁻¹": 302, "quartiles_cm⁻¹": [160, 240, 360]}]}, {"atom": "O#1", "neighbours_Å": {"O#4": 1.481, "Hf#5": 2.115, "Hf#7": 2.333, "Hf#8": 2.372}, "principal_axes": [{"axis": "-0.57 0.70 0.44", "force_constant_eV/Å²": 27.8, "own_wavenumber_cm⁻¹": 687, "quartiles_cm⁻¹": [250, 560, 920]}, {"axis": "0.64 0.71 -0.29", "force_constant_eV/Å²": 12.3, "own_wavenumber_cm⁻¹": 457, "quartiles_cm⁻¹": [410, 450, 510]}, {"axis": "0.51 -0.11 0.85", "force_constant_eV/Å²": 4.85, "own_wavenumber_cm⁻¹": 287, "quartiles_cm⁻¹": [220, 260, 280]}]}], "bonds_by_method_Å": {"O#2–O#3": {"r²SCAN": 1.401, "HSE06": 1.353, "PBEsol": 1.404, "RPBE": 1.423, "r²SCAN on a shifted 2×2×2 k-mesh": 1.4}, "O#1–O#4": {"r²SCAN": 1.481, "HSE06": 1.453, "PBEsol": 1.475, "RPBE": 1.496, "r²SCAN on a shifted 2×2×2 k-mesh": 1.48}}, "host_crystal": {"primitive_cell_Å": ["5.1136 0.0000 -0.0068", "0.0000 5.1816 0.0000", "-0.8647 0.0000 5.2237"], "supercell_matrices": {"96 sites": [[0, 0, -2], [2, 0, 1], [-1, -2, 0]]}}, "run_times": ["r²SCAN relaxation, force constants and local modes, in VASP, in the small cell (98 atoms): 4,434 s on 32 vCPUs (AMD EPYC).", "HSE06 relaxation and displacements, in VASP, in the small cell (98 atoms): 7,847 s on 32 vCPUs (AMD EPYC).", "PBEsol relaxation and displacements, in VASP, in the small cell (98 atoms): 777 s on 32 vCPUs (Intel Xeon).", "RPBE relaxation and displacements, in VASP, in the small cell (98 atoms): 1,497 s on 32 vCPUs (AMD EPYC).", "r²SCAN relaxation and displacements, in VASP, in the small cell, on a 2×2×2 k-mesh (98 atoms): 4,305 s on 32 vCPUs (AMD EPYC).", "r²SCAN single point at another spin, in VASP, in the small cell (98 atoms): 216 s on 32 vCPUs (AMD EPYC)."]}